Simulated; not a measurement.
{"property": "local vibrational modes of a defect", "host": "bixbyite In₂O₃", "formula": "In2O3", "defect": "Al on a site of In", "symbol": "Al_In", "charge": "0", "space_group_of_the_host": "Ia-3", "series": ["Local modes of an atom on a site of In in bixbyite In₂O₃", "Local modes of Al_In in bixbyite In₂O₃, by charge", "Local modes of Al_In(0) across hosts"], "method": "Every value is calculated by DFT, and not measured, in the plane-wave PAW program VASP 6.6.1, and is in the meta-GGA r²SCAN unless it's under another method's name. The cell has 80 sites, on the lattice of r²SCAN in our DFT code, with one mean-value k-point, a cutoff of 500 eV and the PAW files Al, In_d and O_GW_new. Each run began with a rough one in PBEsol. The form and spin that it starts from were the lowest at this charge in HSE06, in a search of many sites, shapes and spins in our DFT code, on an earlier build, in which this charge is stable for some Fermi levels. That leaves out states whose carrier spreads into the host's bands. Such a search misses a lower form in about 4% of cases. r²SCAN relaxed that start, and moved the light atom (Al#1) by ±0.02 Å along three axes. The other force constants began as the perfect supercell's in r²SCAN, with guessed springs for new bonds. Those that a local mode needs were then calculated, by further moves along it, until at least 95% of it lay along calculated moves. That analysis is by our own code. To compare methods, the screened hybrid HSE06 and the GGAs PBEsol and RPBE were each set to relax the defect in that cell, and to move it there along the highest of those modes, up to three (only the highest of a degenerate set), allowing for a small change in their shape. All keep that one lattice. Each method's own would change its values. There is no dispersion term, spin–orbit coupling, temperature or zero-point expansion of the lattice.", "lab_check": "For modes of heavier atoms, r²SCAN passed a check against 45 measured lines in semiconductors, with none in an oxide. It found no mode for one. Its harmonic values of the rest were 2.0% off on average and 9% at worst, and its changes between defects in one host were 8% off, with the right sign in 269 of the 270 that were over 3%. HSE06 was about 2% off, and PBEsol and RPBE 3 to 4% too low. Over both H and heavier atoms, 45 isotope shifts were 4.6% off. Most of the measured lines were read in abstracts, reviews and tables, and no mode in a gap of the host's bands was among them.", "known_error": "In 95 defects in oxides, nitrides and other crystals with wide gaps, a cell of about twice this size changed local modes by 0.5% on average and 2.6% at most, but for one that relaxed otherwise. A 2×2×2 k-mesh changed those of about 120 defects by 0.2% on average and 3% at most. Harder PAW files at 950 eV changed 115 defects' modes by 0.5% on average and 7% at most. Moving every atom changed three defects' by at most 0.2%. A mode near a band's edge can count as local in one cell and not in another, and one can be missed if it's weakly localised, above all in a gap, or if it lies mostly on a displaced neighbour. Under 1,000 cm⁻¹ HSE06's values, which come from its forces, are now and then rough. ", "definitions": "A local mode here lies outside the perfect crystal's phonon bands (over 1% above their top, or in a gap and 2.5% clear of them), and has at least 30% of its kinetic energy on the light atoms and their neighbours. The defect's other atoms may have modes of their own, which are given apart, and only where they were calculated and lie over 2% above the bands. The point group is that of the atoms within about 3 Å of the defect, to 0.05 Å. Modes that it makes degenerate are given as one, at their mean, since the cell's shape and its k-points can split them, and can lower the point group too. Wavenumbers are harmonic unless they're called anharmonic, and are for each element's commonest isotope. Whether a mode shows in infrared absorption or Raman scattering isn't calculated. A light atom's force constants and own wavenumbers are with every other atom held, along its three principal axes, and aren't lines of a spectrum. Its quartiles are those of the wavenumbers among which its kinetic energy along that axis is shared once all atoms move. Inside the host's bands these are rough, since they rest mostly on the perfect crystal's force constants, and are no sharp lines. A small v is a vacancy.", "notes": ["The perfect host's force constants were calculated with the PAW file In_d_GW in place of In_d."], "structure_in_r²SCAN": {"shape": "One Al lies on a 6-fold site of In, with 6 O at 1.98 Å.", "point_group": "S6", "atoms_Å": {"Al#1": "0.000 0.000 0.000", "O#2": "-1.263 0.810 -1.295", "O#3": "0.811 -1.295 -1.264", "O#4": "1.264 -0.809 1.296", "O#5": "1.297 1.264 -0.810", "O#6": "-0.811 1.296 1.264", "O#7": "-1.296 -1.264 0.811"}, "largest_force_left_eV/Å": 0.007}, "electrons_in_r²SCAN": {"net_spin_μB": 0, "least_gap_within_one_spin_at_the_k_point_eV": 2.56, "energies_of_other_net_spins_above_it_unrelaxed_eV": {"2 μB": 2.54}}, "top_of_the_host's_phonon_bands_in_r²SCAN": "628 cm⁻¹, from the force constants of a perfect cell of 160 sites. Those lack the long-range field of the longest longitudinal optical waves, which may lie higher, or in a gap. Without that field a gap among the optical bands can also close, and a mode in it then isn't listed.", "local_modes": [{"r²SCAN_wavenumber_cm⁻¹": 281, "degeneracy": 1, "lies": "in the gap between the host's phonon bands, from 259 to 290 cm⁻¹", "shares_of_its_kinetic_energy": {"Al#1": 0.34, "O#2": 0.02, "O#4": 0.02, "O#7": 0.02, "O#3": 0.02, "O#5": 0.02, "O#6": 0.02}, "moves_for_a_longest_of_1": {"Al#1": "-0.57 -0.59 -0.58", "O#2": "-0.07 -0.27 -0.16", "O#3": "-0.26 -0.17 -0.06", "O#4": "-0.07 -0.28 -0.15", "O#5": "-0.16 -0.07 -0.26", "O#6": "-0.27 -0.17 -0.06", "O#7": "-0.16 -0.06 -0.28"}, "changes_of_bonds_with_those_moves": {"Al#1–O#2": -0.46, "Al#1–O#4": 0.47, "Al#1–O#3": -0.48, "Al#1–O#7": -0.48, "Al#1–O#6": 0.48, "Al#1–O#5": 0.47}, "direction_of_Al#1's_move": "1° from a ⟨111⟩ direction", "by_method_cm⁻¹": {"r²SCAN": 281, "HSE06": 275, "PBEsol": 275, "RPBE": 277}, "methods'_range_as_%_of_their_mean": 2.2}], "light_atoms_in_r²SCAN": [{"atom": "Al#1", "neighbours_Å": {"O#2": 1.982, "O#4": 1.983, "O#3": 1.983, "O#7": 1.984, "O#6": 1.984, "O#5": 1.984}, "principal_axes": [{"axis": "0.36 -0.81 0.47", "force_constant_eV/Å²": 13.6, "own_wavenumber_cm⁻¹": 370, "quartiles_cm⁻¹": [290, 350, 410]}, {"axis": "0.76 -0.04 -0.65", "force_constant_eV/Å²": 13.3, "own_wavenumber_cm⁻¹": 367, "quartiles_cm⁻¹": [290, 340, 410]}, {"axis": "0.54 0.59 0.60", "force_constant_eV/Å²": 10.2, "own_wavenumber_cm⁻¹": 321, "quartiles_cm⁻¹": [240, 280, 350]}]}], "bonds_by_method_Å": {"mean from Al#1 to O#2, O#4, O#3, O#7, O#6 and O#5": {"r²SCAN": 1.983, "HSE06": 1.991, "PBEsol": 1.987, "RPBE": 1.979}}, "host_crystal": {"primitive_cell_Å": ["5.0785 5.0785 5.0785", "5.0785 -5.0785 -5.0785", "-5.0785 5.0785 -5.0785"], "supercell_matrices": {"80 sites": [[1, 0, 1], [0, 1, 1], [-1, -1, 0]]}}, "run_times": ["r²SCAN relaxation, force constants and local modes, in VASP, in the small cell (80 atoms): 5,531 s on 16 vCPUs (AMD EPYC).", "HSE06 relaxation and displacements, in VASP, in the small cell (80 atoms): 1,100 s on 32 vCPUs (AMD EPYC).", "PBEsol relaxation and displacements, in VASP, in the small cell (80 atoms): 227 s on 16 vCPUs (AMD EPYC).", "RPBE relaxation and displacements, in VASP, in the small cell (80 atoms): 463 s on 16 vCPUs (Intel Xeon).", "r²SCAN single point at another spin, in VASP, in the small cell (80 atoms): 312 s on 16 vCPUs (AMD EPYC)."]}